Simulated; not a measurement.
{"title": "Ordered monolayers of R–PO(OH)₂ (R = butyl) on bare monoclinic ZrO₂(-111)", "method": "Plane-wave PAW DFT in VASP 6.6.1, at 0 K with no vibrations. rev-vdW-DF2 relaxed the structures, and r²SCAN+rVV10, optB88-vdW and BEEF-vdW are single points on those. The three vdW-DFs use VASP's recommended PAW datasets at 500 eV, and r²SCAN+rVV10 harder ones at 600 eV. The single points have real-space projectors, a dipole correction and on a metal a finer mesh of k-points than the relaxations. Smearing is Gaussian, of 0.15 eV on a metal and otherwise 0.03, and energies are extrapolated to none. At each density, rigid molecules with extended chains were packed from random starts, the learned potential PET-MAD-S with D3 relaxed and varied the best of those, and DFT relaxed the lowest few. The free molecule is the lowest of up to four conformers, with its chain extended. A second search on the potential began from the lowest arrangements of the heads and their protons that it had found with ethyl tails.", "known_errors": "This kind of calculation missed our marks against measured monolayers, each of which was compared at its measured density, or else at the one with the lowest energy per molecule. For 33 layers the change of work function was off by 0.5 to 0.6 eV (69 to 87%, by the functional), mostly too negative, which is about as poor as guessing one value. Only 8 of those were measured from a clean face, and there rev-vdW-DF2 was off by 0.4 eV (56%). The tilts of 22 were off by 23° (109%), mostly too large. The thicknesses of 13 were off by 18%, and the densities of 18 by 19%, both mostly too small. The energies are unchecked. A second, harder search of 55 random layers found a packing over 0.1 eV lower for 3 of them, by up to 0.3 eV (16%). It moved their changes of work function, which depend strongly on the packing, by about 0.14 eV (12%) on average, and by up to 1.6 eV. Finer k-points moved 16 layers' energies by at most 0.02 eV (0.3% on average). The layer is a perfect crystal with at most three molecules in its cell, on a flat face. So small a cell can space the heads unevenly, which overstates a layer's crowding. A real layer has disordered chains, domains and pinholes, and may rebuild the face, as thiolates do on Cu, Ag and Au by binding adatoms. The search started from the stated form of the head, with acidic protons free to move, so another form may be lower. No barrier to forming the layer, or to its falling apart, was calculated. The energies leave out the entropy that a gas loses on binding, and any solvent, so they don't by themselves say which density forms. ", "face": {"name": "bare monoclinic ZrO₂(-111)", "made": "The slab was cut from the bulk crystal, with 3 trilayers, of which the lowest is held. Its back is bare and relaxed. It keeps the lattice constants of r²SCAN+rVV10, and was relaxed again in each layer's own cell."}, "molecule": {"formula": "C₄H₁₁O₃P", "smiles": "OP(=O)(O)CCCC", "R": "butyl"}, "equation": "R–PO(OH)₂ → RPO₃H* + H*", "notation": "* marks what is on the face, and a negative energy is downhill from the clean face and the gas. The H* is on one of the face's anions. A tilt is from the face's normal, and the thickness runs from the clean face's highest atom to each molecule's highest, both other than H, and is averaged over the cell's molecules. The change of work function is that of the vacuum level over the face, against that under the slab. It leaves out band bending.", "layers": [{"molecules_per_nm²": 4.51, "area_per_molecule_Å²": 22.2, "molecules_in_the_cell": 2, "k_points": "3×3", "energy_of_the_equation_per_molecule_eV": {"rev-vdW-DF2": -2.85, "r²SCAN+rVV10": -3.12, "optB88-vdW": -3.1, "BEEF-vdW": -2.19}, "energy_per_area_in_rev-vdW-DF2_eV_per_nm²": -12.8, "change_of_work_function_eV": {"rev-vdW-DF2": -1.2, "r²SCAN+rVV10": -1.14, "optB88-vdW": -1.19, "BEEF-vdW": -1.08}, "tilt_of_each_tail_degrees": [22, 14], "thickness_Å": 7.3, "gauche_bonds_within_the_cell's_tails": 0, "each_molecule's_bonds_to_the_face_Å": ["O–Zr 2.16, O–Zr 2.17", "O–Zr 2.21"], "packings_relaxed_with_the_potential": 480, "DFT's_other_packings_above_it_eV_per_molecule": [0.19], "doubts": ["Some of these results are doubtful; see the notes after them."], "notes_on_the_results": {"doubts": ["A proton has passed between the cell's heads, which hold 0 and 2 acidic H, so the equation gives only their average form."]}}, {"molecules_per_nm²": 2.25, "area_per_molecule_Å²": 44.3, "molecules_in_the_cell": 1, "k_points": "3×3", "energy_of_the_equation_per_molecule_eV": {"rev-vdW-DF2": -3.75, "r²SCAN+rVV10": -4.18, "optB88-vdW": -4.01, "BEEF-vdW": -3.07}, "energy_per_area_in_rev-vdW-DF2_eV_per_nm²": -8.5, "change_of_work_function_eV": {"rev-vdW-DF2": -1.04, "r²SCAN+rVV10": -0.98, "optB88-vdW": -1.03, "BEEF-vdW": -0.93}, "tilt_of_each_tail_degrees": [94], "thickness_Å": 3.5, "gauche_bonds_within_the_cell's_tails": 0, "each_molecule's_bonds_to_the_face_Å": ["O–Zr 2.13, O–Zr 2.16, O–Zr 2.28"], "packings_relaxed_with_the_potential": 232, "DFT's_other_packings_above_it_eV_per_molecule": [0.03, 0.14], "notes_on_the_results": {"doubts": ["Protons moved as it relaxed. In each cell the molecules have given 2 to the face, where by the equation they give 1. The values are of the relaxed structure."]}}], "between_the_densities": {"molecules_per_nm²_with_the_lowest_energy_per_molecule": {"rev-vdW-DF2": 2.25, "r²SCAN+rVV10": 2.25, "optB88-vdW": 2.25, "BEEF-vdW": 2.25}, "one_density_is_within_0.05_eV_of_the_lowest_in_every_method": true, "energy_of_each_added_molecule_eV": {"from 2.25 to 4.51 per nm²": {"rev-vdW-DF2": -1.9, "r²SCAN+rVV10": -2.1, "optB88-vdW": -2.2, "BEEF-vdW": -1.3}}, "note": "An added molecule's energy is a small difference between two layers, which magnifies their errors several times."}, "structure_of_one_layer": {"molecules_per_nm²": 4.51, "cell_Å": [[6.32, 3.705, 0.0], [-5.65, 3.705, 0.0], [0.0, 0.0, 36.0]], "atoms_Å": ["O -3.97 3.23 1.00 held", "O 5.03 4.15 1.45 held", "O -1.21 4.24 1.54 held", "Zr -2.44 2.35 1.90 held", "O 2.58 4.36 1.93 held", "Zr 3.83 2.60 2.15 held", "Zr 0.66 3.83 2.43 held", "O 1.80 2.03 2.14 held", "Zr 0.59 0.35 2.43 held", "O 0.23 5.85 2.95 held", "O -0.56 2.26 3.15 held", "O -3.38 3.10 3.50 held", "O 3.76 2.95 4.14", "O 1.04 3.91 4.53", "O 0.24 0.30 4.75", "Zr -0.11 5.78 5.09", "O -1.40 4.16 5.25", "Zr -0.27 2.30 5.30", "Zr -3.36 3.55 5.51", "O -2.23 1.72 5.57", "Zr 2.82 3.85 5.79", "O 1.79 1.87 6.05", "O 1.66 5.68 6.33", "O 4.53 2.95 6.68", "O -0.28 2.66 7.37", "O -3.03 3.67 7.73", "O 2.44 3.70 7.93", "Zr 1.43 1.75 8.17", "O 0.20 0.14 8.52", "Zr 1.98 5.71 8.54", "Zr 4.53 3.34 8.75", "O -0.01 5.11 8.67", "Zr -1.25 3.51 9.03", "O -2.31 1.61 9.16", "O -2.49 5.42 9.52", "O 0.49 2.60 9.86", "O -4.53 2.23 10.69", "P -5.57 3.08 11.53", "O -4.97 4.48 11.76", "O -6.94 3.12 10.84", "C -5.70 2.27 13.14", "C -6.44 3.09 14.20", "C -6.38 2.45 15.59", "C -7.04 3.34 16.66", "H -3.29 1.74 11.65", "H -4.67 2.06 13.47", "H -6.16 1.28 12.98", "H -7.49 3.26 13.90", "H -5.99 4.10 14.27", "H -5.33 2.27 15.86", "H -6.86 1.46 15.58", "H -7.02 2.86 17.65", "H -6.51 4.31 16.74", "H -8.09 3.56 16.40", "O -1.66 3.70 11.20", "P -1.75 2.97 12.54", "O -2.60 1.65 12.39", "O -0.38 2.55 13.14", "C -2.50 4.02 13.79", "C -2.55 3.37 15.18", "C -3.28 4.25 16.19", "C -3.27 3.65 17.60", "H 0.10 1.76 12.60", "H -3.51 4.26 13.41", "H -1.94 4.97 13.82", "H -1.52 3.16 15.53", "H -3.05 2.38 15.11", "H -4.32 4.41 15.85", "H -2.81 5.25 16.21", "H -3.81 4.29 18.31", "H -3.74 2.66 17.62", "H -2.24 3.54 17.97", "H -2.50 5.42 10.50", "H 0.51 1.94 10.62"]}, "run_times": ["rev-vdW-DF2 relaxation of a molecule in VASP, with the learned potential PET-MAD-S choosing the steps, 4 runs (19 atoms): 325 to 1,616 s each on 32 vCPUs (AMD EPYC).", "single points of a molecule in VASP, in rev-vdW-DF2, optB88-vdW, BEEF-vdW (19 atoms): 177 s on 32 vCPUs (Intel Xeon).", "single points of a molecule in VASP, in r²SCAN+rVV10 (19 atoms): 283 s on 32 vCPUs (AMD EPYC).", "search over packings with the learned potential PET-MAD-S and D3, 10 runs (62 to 74 atoms): 540 to 1,129 s each on 32 vCPUs (AMD EPYC, Intel Xeon).", "rev-vdW-DF2 relaxation in VASP, with the learned potential PET-MAD-S choosing the steps, 5 runs (55 to 74 atoms): 358 to 610 s each on 32 vCPUs (AMD EPYC, Intel Xeon).", "rev-vdW-DF2 relaxation in VASP, with the learned potential PET-MAD-S choosing the steps, 3 runs (36 atoms): 542 to 741 s each on 16 vCPUs (AMD EPYC).", "single points in VASP, in rev-vdW-DF2, optB88-vdW, BEEF-vdW, 2 runs (55 to 74 atoms): 497 to 610 s each on 32 vCPUs (AMD EPYC).", "single points in VASP, in r²SCAN+rVV10, 3 runs (36 to 74 atoms): 521 to 845 s each on 32 vCPUs (AMD EPYC, Intel Xeon).", "single points in VASP, in rev-vdW-DF2, with spin, 2 runs (55 to 74 atoms): 313 to 331 s each on 32 vCPUs (AMD EPYC).", "single points in VASP, in rev-vdW-DF2, optB88-vdW, BEEF-vdW (36 atoms): 695 s on 16 vCPUs (Intel Xeon).", "search over packings with the learned potential PET-MAD-S and D3, 10 runs (49 to 55 atoms): 247 to 446 s each on 16 vCPUs (AMD EPYC, Intel Xeon)."]}